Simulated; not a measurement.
{"material": "P4/mmm MnPt(101) on P4₂/mnm TiO₂(100)", "family": "metals on semiconductors and insulators", "design": {"substrate": "TiO2", "film": "MnPt", "fit": 1}, "method": "One abrupt interface between two stoichiometric slabs in vacuum, at 0 K, with the film strained to the substrate. Indices are on the axes of each space group's standard setting. Each crystal was relaxed beforehand in r²SCAN+rVV10 in VASP. The learned potential PET-MAD ranked its faces and endings, and with D3 chose the arrangement, and but for magnetic metals and some other magnets set the film's thinning and inner displacements and each slab's far face, which DFT holds as they are. r²SCAN+rVV10 in our DFT code (PAW, 480 eV, dipole correction) relaxed up to 6 Å on each side of the interface, and the same atoms of each slab alone, for up to three pairs of endings. The values are those of the pair with the highest work of separation less the cost of its two cuts, which is the potential's less what the bare slabs gain in DFT. Band edges are those of the unstrained bulk crystals in HSE06, plus any spin–orbit shift from r²SCAN in VASP, lined up by the atoms' potentials in each slab's middle, and followed to the interface along any field there.", "check_against_measurements": {"summary": "The barriers were compared with published measurements on 249 pairs, whatever face was measured and with a pair's two barriers related by its measured gap, and were 0.45 eV off for electrons and 0.53 for holes (root mean square), with the largest misses on wide gaps. Their differences between two substrates under one metal beat predicting none, though for electrons only narrowly without the gaps of over 5 eV, but those between two metals on one substrate didn't: they were 0.44 eV off against 0.38, though 70% of those measured at 0.2 eV or more had the right sign. The works were compared with those of 62 pairs, mostly from liquid drops on ceramics or glass and then raised by 28% (the median by which the solid metals' calculated surface energies exceed their liquids' measured surface tensions), and were 0.76 J/m² too high on average, most of all on nitrides, SiC and diamond, and their differences were worse than predicting none (1.04 against 0.54 J/m²). The dipole is unchecked. Where two metals' barriers were calculated to differ by 0.65 eV or more, the measured difference was typically a third of that, so a ranking of metals is the calculation's, and may not hold in real contacts. The 25 electron barriers that were calculated at 0.6 eV or less, with 1.5 eV or more for holes, were 0.5 eV too low on average. About a fifth of the library was added after this comparison: most of its magnets, ordered alloys and semimetals, every crystal of over 24 atoms, and those with Pr, Nd or a noble gas. Eleven electron barriers with those metals, seven of them Cr's, were then 0.77 eV off, or 0.43 without Cr on BN, which was 2.2 eV too low. Three more were stopped unfinished.", "properties": {"electron barrier": {"bar": "missed, with an error in a change of substrate of 0.63 eV, against a bar of 0.40 and 1.31 for predicting no change", "least_change_taken_as_resolved": "0.65 eV"}, "hole barrier": {"bar": "missed, with an error in a change of substrate of 0.80 eV, against a bar of 0.40 and 1.71 for predicting no change", "least_change_taken_as_resolved": "0.8 eV"}}, "failed": {"a barrier's change between two metals on one substrate": "an error of 0.44 eV, against a bar of 0.40 and 0.38 for predicting no change", "work of separation": "an error in a change of 1.04 J/m², against a bar of 0.45 and 0.54 for predicting no change"}}, "known_limit": "Against measurements of liquid metals on crystals with a gap, this method's works of separation did worse than predicting no change. They are those of ideal, clean faces, and can be many times the measured ones, above all on diamond, SiC and nitrides.", "warnings": ["r²SCAN often makes a magnetic metal's moments too large, as it may MnPt's.", "Nothing tests how far the two crystals would react in time, or whether this interface could be grown. Other faces, endings or oxygen contents can give very different values."], "caution": "Some of these results are doubtful; see the notes after them.", "substrate": {"formula": "TiO2", "space_group": "P4_2/mnm", "lattice_lengths_A": [4.587, 4.587, 2.957], "face": "(100)", "cells_in_the_ending": 1, "outer_planes_before_relaxing": "O, Ti at 0.9 Å, O at 1.8 Å, O at 2.3 Å", "on_the_relaxed_bare_face": "each element's outermost atom lies at a depth of 0.0 Å for O and 1.0 Å for Ti", "hse06_gap_eV": 3.37, "r2scan_rvv10_gap_without_spin_orbit_coupling_eV": 2.21, "spin_orbit_coupling_included": false, "bare_ionisation_energy_eV": 8.38, "bare_electron_affinity_eV": 5.0}, "film": {"formula": "MnPt", "space_group": "P4/mmm", "lattice_lengths_A": [2.826, 2.826, 3.649], "face": "(101)", "cells_in_the_ending": 1, "outer_planes_before_relaxing": "Mn₂Pt₂, Mn₂Pt₂ at 2.2 Å", "on_the_relaxed_bare_face": "each element's outermost atom lies at a depth of 0.0 Å for Mn and 0.2 Å for Pt", "note": "The lattice lengths are the unstrained crystal's, and the bare levels the strained film's.", "bare_work_function_eV": 4.91}, "fit": "1 cell of MnPt(101) on 2 of TiO₂(100), with [1-1-1] along [01-1], in 27.1 Å² and 72 atoms; the film is strained by +4.7% and −0.6% in the plane and −2.2% along its normal", "values": {"electron_barrier_eV": 0.55, "hole_barrier_eV": 2.82, "work_of_separation_J_per_m2": 1.35, "shortest_distance_across_A": 1.9, "interface_dipole_eV": -0.65}, "standard_errors": {"electron_barrier_eV": 0.2, "hole_barrier_eV": 0.2, "interface_dipole_eV": 0.2}, "definitions": {"electron_barrier_eV": "The substrate's conduction edge less the Fermi level.", "hole_barrier_eV": "The Fermi level less the substrate's valence edge.", "work_of_separation_J_per_m2": "The energy to part the interface into two relaxed slabs, with the film still strained.", "shortest_distance_across_A": "The shortest distance between an atom of the substrate and one of the film.", "interface_dipole_eV": "How far joining raises the film's levels against the substrate's, from where a common vacuum level puts them.", "standard_errors": "Rough allowances for tied endings, a field in a slab, charge in r²SCAN's bands or a semimetal's gap on the k-mesh. They aren't statistical, and leave out the method's own error."}, "search": ["the learned potential PET-MAD, with D3's dispersion, relaxed 32 placings, and has a work of separation of 2.64 J/m² for this one", "TiO₂ ends, before relaxing and in one cell of its face, in O, Ti at 0.9 Å, O at 1.8 Å, O at 2.3 Å", "MnPt ends, before relaxing and in one cell of its face, in Mn₂Pt₂, Mn₂Pt₂ at 2.2 Å", "MnPt's (101) is (111) on the fcc-like axes that are often used for it", "the potential has no spin, and was given V in place of Mn", "in the search, magnetic MnPt kept its bulk's structure throughout"], "other_endings": [], "bonding": "shortest distance across 1.90 Å (Mn–O, the film's atom first); contacts within 1.17 times their covalent radii and 0.7 Å of both atoms' shortest: Mn–O 7.4 per nm² at 1.90 Å, Pt–Ti 7.4 per nm² at 3.03 Å", "magnetism": ["bulk MnPt is antiferromagnetic, with 4.0 µB on Mn, which came lowest from 6 collinear starts in VASP's r²SCAN before it was relaxed, by 72 meV for each magnetic atom; longer and non-collinear orders weren't tried, and the real crystal's may differ", "in our DFT code's spheres, which differ from VASP's, its magnetic atoms nearest the interface have 3.4 µB on Mn, against 4.3 µB on Mn at the bare face; inside the slab they have 4.1 µB on Mn", "MnPt's cells are counted as magnetic ones, and its slab's moments needn't cancel", "with spins started as in the bulk, the joined cell has 0.0 µB, and its parts 0.0"], "moments_of_the_structures_atoms_bohr_magnetons": [0.0, -0.0, 0.0, 0.0, -0.0, 0.0, 0.0, -0.0, 0.0, 0.0, -0.0, -0.0, 0.0, 0.0, 0.0, -0.0, 0.0, -0.0, 0.0, 0.0, 0.0, -0.0, -0.0, 0.01, 0.0, -0.0, 0.0, 0.0, -0.0, 0.0, 0.0, -0.0, 0.0, 0.0, -0.0, 0.0, 0.0, -0.0, 0.0, 0.0, -0.0, 0.0, 0.0, -0.0, -0.0, 0.0, 0.0, -0.01, 4.23, 0.0, -4.23, 0.0, 4.07, 0.0, -4.07, -0.0, 4.07, -0.0, -4.07, -0.0, 4.08, 0.0, -4.08, 0.0, 4.03, -0.0, -4.03, 0.0, 3.39, 0.0, -3.39, -0.0], "structure": {"cell_A": [[2.957, 4.587, 0.0], [-2.957, 4.587, 0.0], [0.0, 0.0, 44.8]], "symbols": "O Ti O O Ti O O Ti O O Ti O O Ti O O Ti O O Ti O O Ti O O Ti O O Ti O O Ti O O Ti O O Ti O O Ti O O Ti O O Ti O Mn Pt Mn Pt Mn Pt Mn Pt Mn Pt Mn Pt Mn Pt Mn Pt Mn Pt Mn Pt Mn Pt Mn Pt", "substrate_atoms": 48, "positions_from_the_learned_potential_A": [[-0.0, 1.71, 7.17], [-1.48, 6.8, 8.15], [0.0, 3.41, 8.93], [-1.48, 5.59, 9.51], [-0.01, 9.14, 10.39], [1.48, 3.74, 11.28], [0.0, 1.45, 11.8], [1.48, 2.29, 12.7], [-0.0, 3.19, 13.6], [-1.48, 5.49, 14.1], [0.0, 0.0, 15.0], [1.48, 3.69, 15.89], [-0.0, 1.4, 16.39], [1.48, 2.29, 17.29], [-0.0, 3.19, 18.19], [-1.48, 5.49, 18.68], [0.0, 0.0, 19.58], [1.48, 3.68, 20.49], [-0.0, 1.37, 21.05], [1.48, 2.32, 21.86], [-0.0, 3.26, 22.73], [-1.48, 5.59, 23.43], [0.0, 9.16, 24.14], [1.48, 3.52, 24.91], [-0.0, 6.3, 7.17], [1.48, 6.8, 8.15], [0.0, 8.0, 8.93], [1.48, 5.59, 9.51], [-0.01, 4.55, 10.39], [-1.48, 3.74, 11.28], [0.0, 6.04, 11.8], [-1.48, 2.29, 12.7], [0.0, 7.78, 13.6], [1.48, 5.49, 14.1], [0.0, 4.59, 15.0], [-1.48, 3.69, 15.89], [-0.0, 5.98, 16.39], [-1.48, 2.29, 17.29], [0.0, 7.78, 18.19], [1.48, 5.49, 18.68], [0.0, 4.59, 19.58], [-1.48, 3.68, 20.49], [0.0, 5.96, 21.05], [-1.48, 2.32, 21.86], [-0.0, 7.84, 22.73], [1.48, 5.59, 23.43], [0.0, 4.59, 24.13], [-1.48, 3.52, 24.91], [-1.48, 2.97, 37.63], [0.0, 0.68, 37.63], [1.48, 2.97, 37.63], [0.0, 5.27, 37.63], [-1.48, 5.84, 35.44], [0.0, 3.55, 35.44], [1.48, 5.84, 35.44], [0.0, 8.14, 35.44], [1.48, 4.12, 33.26], [0.0, 6.42, 33.26], [-1.48, 4.12, 33.26], [0.0, 1.83, 33.26], [-1.48, 2.4, 31.08], [0.0, 0.11, 31.08], [1.48, 2.4, 31.08], [0.0, 4.7, 31.08], [-1.48, 5.27, 28.89], [0.0, 2.98, 28.89], [1.48, 5.27, 28.89], [0.0, 7.56, 28.89], [1.48, 3.55, 26.71], [0.0, 5.84, 26.71], [-1.48, 3.55, 26.71], [0.0, 1.26, 26.71]], "relaxed_positions_A": [[-0.0, 1.71, 7.17], [-1.48, 6.8, 8.15], [0.0, 3.41, 8.93], [-1.48, 5.59, 9.51], [-0.01, 9.14, 10.39], [1.48, 3.74, 11.28], [0.0, 1.45, 11.8], [1.48, 2.29, 12.7], [0.0, 3.19, 13.6], [-1.48, 5.49, 14.1], [0.0, 0.0, 15.0], [1.48, 3.69, 15.89], [0.0, 1.4, 16.39], [1.48, 2.29, 17.29], [0.0, 3.19, 18.19], [-1.48, 5.49, 18.68], [0.0, 0.0, 19.58], [1.48, 3.68, 20.46], [0.0, 1.37, 21.03], [1.48, 2.3, 21.88], [0.0, 3.31, 22.69], [-1.48, 5.66, 23.41], [0.0, 9.14, 24.13], [1.48, 3.62, 24.89], [-0.0, 6.3, 7.17], [1.48, 6.8, 8.15], [0.0, 8.0, 8.93], [1.48, 5.59, 9.51], [-0.01, 4.55, 10.39], [-1.48, 3.74, 11.28], [0.0, 6.04, 11.8], [-1.48, 2.29, 12.7], [0.0, 7.78, 13.6], [1.48, 5.49, 14.1], [0.0, 4.59, 15.0], [-1.48, 3.69, 15.89], [0.0, 5.98, 16.39], [-1.48, 2.29, 17.29], [0.0, 7.78, 18.19], [1.48, 5.49, 18.68], [0.0, 4.59, 19.58], [-1.48, 3.68, 20.46], [0.0, 5.96, 21.03], [-1.48, 2.3, 21.88], [0.0, 7.9, 22.69], [1.48, 5.66, 23.41], [0.0, 4.55, 24.13], [-1.48, 3.62, 24.89], [-1.48, 3.15, 37.82], [-0.0, 0.85, 37.82], [1.48, 3.15, 37.82], [-0.0, 5.44, 37.82], [-1.48, 6.01, 35.63], [-0.0, 3.72, 35.63], [1.48, 6.01, 35.63], [-0.0, 8.31, 35.63], [1.48, 4.29, 33.45], [-0.0, 6.59, 33.45], [-1.48, 4.29, 33.45], [-0.0, 2.0, 33.45], [-1.48, 2.5, 31.23], [-0.0, 0.21, 31.26], [1.48, 2.5, 31.23], [-0.0, 4.8, 31.26], [-1.48, 5.31, 29.04], [0.0, 3.04, 29.03], [1.48, 5.31, 29.04], [-0.0, 7.63, 29.03], [1.48, 3.42, 26.78], [0.0, 5.74, 26.92], [-1.48, 3.42, 26.78], [0.0, 1.15, 26.92]], "largest_force_eV_per_A": 0.071}, "notes_on_the_results": {"warnings": ["The Fermi level has reached r²SCAN's own conduction band, whose carriers hold it back, so the barriers are less sure. The edges are read just behind the relaxed atoms."]}, "run_times": ["structure search with the learned potential PET-MAD and D3 (72 atoms): 176 s on 16 vCPUs (AMD EPYC).", "r²SCAN+rVV10 potentials and edges of a bulk crystal in our DFT code (6 atoms): 4 s on 16 vCPUs (AMD EPYC).", "HSE06 band edges of a bulk crystal in our DFT code (6 atoms): 6 s on 16 vCPUs (AMD EPYC).", "r²SCAN+rVV10 relaxation of a slab in our DFT code, 3 runs (24 to 72 atoms): 79 to 1,238 s each on 16 vCPUs (Intel Xeon).", "r²SCAN+rVV10 single point of a slab in our DFT code (72 atoms): 277 s on 60 vCPUs (Intel Xeon).", "r²SCAN+rVV10 single point of a slab in our DFT code, 2 runs (24 to 48 atoms): 97 to 160 s each on 16 vCPUs (Intel Xeon)."]}